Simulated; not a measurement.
{"series": "Local modes of C_O–N_O in Hf₀.₅Zr₀.₅O₂ in hafnia's polar orthorhombic form, with Hf and Zr in alternate (001) planes, by charge", "what_changes": "the charge", "about": "These values are gathered from the members' own records, and the series may have further members that aren't given here. A pair of members is compared in the methods that have both. The methods disagree on it if two put it in opposite orders, each by more than any stated margin, and it's otherwise too close to tell if one is within that margin. Signs are counted likewise. A percentage is null where the mean size is within the margin. Agreement between methods doesn't show that they're right.", "quantities": [{"quantity": "the harmonic wavenumber of the highest local vibrational mode of the defect's light atoms and their neighbours, in cm⁻¹", "methods_and_checks": ["Plane-wave PAW DFT in VASP, by finite displacements, in cells of 64 to 224 sites. Each method relaxes the defect itself, on one fixed lattice. A mode counts as local only outside the host's phonon bands, so a defect with none may still vibrate faster than one whose mode lies in a gap between them. Another method's value is for the mode that is highest in r²SCAN, though it may not be that method's own highest. It's r²SCAN's value times their ratio, which may be from a smaller cell or fewer k-points. A small v is a vacancy. For modes of heavier atoms, r²SCAN passed a check against 45 measured lines in semiconductors, with none in an oxide. It found no mode for one. Its harmonic values of the rest were 2.0% off on average and 9% at worst, and its changes between defects in one host were 8% off, with the right sign in 269 of the 270 that were over 3%. HSE06 was about 2% off, and PBEsol and RPBE 3 to 4% too low."], "members": [{"member": "-1", "note": "In r²SCAN it lies 8% above the host's phonon bands. The light atom with the largest share is C (56%), which is nearest to N at 1.51 Å and Zr at 2.21 Å.", "r²SCAN": 844.0, "HSE06": 874.0, "PBEsol": 875.0, "RPBE": 843.0}, {"member": "+1", "note": "In r²SCAN it lies 76% above the host's phonon bands. The light atom with the largest share is C (54%), which is nearest to N at 1.31 Å and Zr at 2.20 Å.", "r²SCAN": 1383.0, "HSE06": 1443.0, "PBEsol": 1372.0, "RPBE": 1350.0}, {"member": "+3", "note": "In r²SCAN it lies 81% above the host's phonon bands. The light atom with the largest share is C (55%), which is nearest to N at 1.30 Å and O at 1.37 Å. Its form may be metastable in r²SCAN.", "r²SCAN": 1418.0, "HSE06": 1457.0, "PBEsol": 1387.0, "RPBE": 1389.0}], "agreement": {"margin": 10.0, "all methods": {"on_each_member's_sign": {"agree": 3, "disagree": 0}, "on_each_pair's_order": {"agree": 3, "disagree": 0}}, "HSE06 against r²SCAN": {"on_each_member's_sign": {"agree": 3, "disagree": 0}, "on_each_pair's_order": {"agree": 3, "disagree": 0}, "mean_difference": 43.0, "mean_absolute_difference_as_percent_of_the_mean_size": 3.5, "mean_absolute_difference_in_changes_between_members_as_percent_of_their_mean_size": 5.2}, "PBEsol against r²SCAN": {"on_each_member's_sign": {"agree": 3, "disagree": 0}, "on_each_pair's_order": {"agree": 3, "disagree": 0}, "mean_difference": -3.67, "mean_absolute_difference_as_percent_of_the_mean_size": 2.0, "mean_absolute_difference_in_changes_between_members_as_percent_of_their_mean_size": 10.8}, "RPBE against r²SCAN": {"on_each_member's_sign": {"agree": 3, "disagree": 0}, "on_each_pair's_order": {"agree": 3, "disagree": 0}, "mean_difference": -21.0, "mean_absolute_difference_as_percent_of_the_mean_size": 1.7, "mean_absolute_difference_in_changes_between_members_as_percent_of_their_mean_size": 5.6}}}]}